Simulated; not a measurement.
{"material": "Pm-3m NdCd(100) on Pnma Cs₂S(100)", "family": "metals on semiconductors and insulators", "design": {"substrate": "Cs2S", "film": "NdCd", "fit": 1}, "method": "One abrupt interface between two stoichiometric slabs in vacuum, at 0 K, with the film strained to the substrate. Indices are on the axes of each space group's standard setting. Each crystal was relaxed beforehand in r²SCAN+rVV10 in VASP. The learned potential PET-MAD ranked its faces and endings, and with D3 chose the arrangement, and but for magnetic metals and some other magnets set the film's thinning and inner displacements and each slab's far face, which DFT holds as they are. r²SCAN+rVV10 in our DFT code (PAW, 480 eV, dipole correction) relaxed up to 6 Å on each side of the interface, and the same atoms of each slab alone, for up to three pairs of endings. The values are those of the pair with the highest work of separation less the cost of its two cuts, which is the potential's less what the bare slabs gain in DFT. Band edges are those of the unstrained bulk crystals in HSE06, plus any spin–orbit shift from r²SCAN in VASP, lined up by the atoms' potentials in each slab's middle, and followed to the interface along any field there.", "check_against_measurements": {"summary": "The barriers were compared with published measurements on 249 pairs, whatever face was measured and with a pair's two barriers related by its measured gap, and were 0.45 eV off for electrons and 0.53 for holes (root mean square), with the largest misses on wide gaps. Their differences between two substrates under one metal beat predicting none, though for electrons only narrowly without the gaps of over 5 eV, but those between two metals on one substrate didn't: they were 0.44 eV off against 0.38, though 70% of those measured at 0.2 eV or more had the right sign. The works were compared with those of 62 pairs, mostly from liquid drops on ceramics or glass and then raised by 28% (the median by which the solid metals' calculated surface energies exceed their liquids' measured surface tensions), and were 0.76 J/m² too high on average, most of all on nitrides, SiC and diamond, and their differences were worse than predicting none (1.04 against 0.54 J/m²). The dipole is unchecked. Where two metals' barriers were calculated to differ by 0.65 eV or more, the measured difference was typically a third of that, so a ranking of metals is the calculation's, and may not hold in real contacts. The 25 electron barriers that were calculated at 0.6 eV or less, with 1.5 eV or more for holes, were 0.5 eV too low on average. About a fifth of the library was added after this comparison: most of its magnets, ordered alloys and semimetals, every crystal of over 24 atoms, and those with Pr, Nd or a noble gas. Eleven electron barriers with those metals, seven of them Cr's, were then 0.77 eV off, or 0.43 without Cr on BN, which was 2.2 eV too low. Three more were stopped unfinished.", "properties": {"electron barrier": {"bar": "missed, with an error in a change of substrate of 0.63 eV, against a bar of 0.40 and 1.31 for predicting no change", "least_change_taken_as_resolved": "0.65 eV"}, "hole barrier": {"bar": "missed, with an error in a change of substrate of 0.80 eV, against a bar of 0.40 and 1.71 for predicting no change", "least_change_taken_as_resolved": "0.8 eV"}}, "failed": {"a barrier's change between two metals on one substrate": "an error of 0.44 eV, against a bar of 0.40 and 0.38 for predicting no change", "work of separation": "an error in a change of 1.04 J/m², against a bar of 0.45 and 0.54 for predicting no change"}}, "known_limit": "Against measurements of liquid metals on crystals with a gap, this method's works of separation did worse than predicting no change. They are those of ideal, clean faces, and can be many times the measured ones, above all on diamond, SiC and nitrides.", "warnings": ["The 4f electrons of Nd are held in the core, as for a trivalent atom, by pslibrary's PAW files with an added f projector that was set by agreement with VASP.", "Nothing tests how far the two crystals would react in time, or whether this interface could be grown. Other faces, endings or oxygen contents can give very different values."], "caution": "Some of these results are doubtful; see the notes after them.", "substrate": {"formula": "Cs2S", "space_group": "Pnma", "lattice_lengths_A": [8.469, 5.354, 10.415], "face": "(100)", "cells_in_the_ending": 1, "outer_planes_before_relaxing": "Cs, Cs at 1.0 Å, S₂ at 1.9 Å, Cs at 2.8 Å", "on_the_relaxed_bare_face": "each element's outermost atom lies at a depth of 0.0 Å for Cs and 1.3 Å for S", "hse06_gap_eV": 3.22, "r2scan_rvv10_gap_without_spin_orbit_coupling_eV": 2.75, "spin_orbit_coupling_included": true, "bare_ionisation_energy_eV": 2.93, "bare_electron_affinity_eV": -0.29}, "film": {"formula": "NdCd", "space_group": "Pm-3m", "lattice_lengths_A": [3.823, 3.823, 3.823], "face": "(100)", "cells_in_the_ending": 1, "outer_planes_before_relaxing": "Nd, Cd at 1.9 Å", "on_the_relaxed_bare_face": "each element's outermost atom lies at a depth of 0.0 Å for Nd and 1.8 Å for Cd", "note": "The lattice lengths are the unstrained crystal's, and the bare levels the strained film's.", "bare_work_function_eV": 2.95}, "fit": "4 cells of NdCd(100) on 1 of Cs₂S(100), with [011] along [010], in 55.8 Å² and 62 atoms; the film is strained by −1.0% and −3.7% in the plane and +4.6% along its normal", "values": {"electron_barrier_eV": 0.4, "hole_barrier_eV": 2.81, "work_of_separation_J_per_m2": 0.43, "shortest_distance_across_A": 2.76, "interface_dipole_eV": 2.83}, "standard_errors": {"electron_barrier_eV": 0.07, "hole_barrier_eV": 0.07, "interface_dipole_eV": 0.07}, "definitions": {"electron_barrier_eV": "The substrate's conduction edge less the Fermi level.", "hole_barrier_eV": "The Fermi level less the substrate's valence edge.", "work_of_separation_J_per_m2": "The energy to part the interface into two relaxed slabs, with the film still strained.", "shortest_distance_across_A": "The shortest distance between an atom of the substrate and one of the film.", "interface_dipole_eV": "How far joining raises the film's levels against the substrate's, from where a common vacuum level puts them.", "standard_errors": "Rough allowances for tied endings, a field in a slab, charge in r²SCAN's bands or a semimetal's gap on the k-mesh. They aren't statistical, and leave out the method's own error."}, "search": ["the learned potential PET-MAD, with D3's dispersion, relaxed 32 placings of 4 pairs of endings, and has a work of separation of 0.42 J/m² for this one", "Cs₂S ends, before relaxing and in one cell of its face, in Cs, Cs at 1.0 Å, S₂ at 1.9 Å, Cs at 2.8 Å", "NdCd ends, before relaxing and in one cell of its face, in Nd, Cd at 1.9 Å", "the potential has no spin, and was given La in place of Nd"], "other_endings": ["in the same DFT with NdCd ending in Cd, Nd at 1.9 Å, which ranks 0.04 J/m² behind: electron barrier 1.55 eV, hole barrier 1.67 eV, dipole +2.69 eV and work of separation 0.47 J/m², with a bare work function of 3.95 eV for NdCd and Cd–S nearest across (its joined cell's furthest atom, of Cs, moved 0.89 Å)", "in the same DFT with Cs₂S ending in Cs, Cs at 1.5 Å, S₂ at 2.3 Å and NdCd ending in Cd, Nd at 1.9 Å, which ranks 0.25 J/m² behind: electron barrier 2.80 eV, hole barrier 0.42 eV, dipole +1.99 eV and work of separation 0.29 J/m², with a bare ionisation energy of 2.38 eV for Cs₂S, a bare work function of 3.95 eV for NdCd and Cd–Cs nearest across (its joined cell's furthest atom, of Cs, moved 1.09 Å; less sure, for charge in r²SCAN's own bands and states deep in a bare slab's gap)"], "bonding": "shortest distance across 2.76 Å (Nd–S, the film's atom first); contacts within 1.17 times their covalent radii and 0.7 Å of both atoms' shortest: Nd–S 1.8 per nm² at 2.76 Å, Nd–Cs 10.8 per nm² at 3.99–4.70 Å", "structure": {"cell_A": [[5.354, 0.0, 0.0], [0.0, 10.415, 0.0], [0.0, 0.0, 50.4]], "symbols": "Cs Cs S S Cs Cs Cs Cs S S Cs Cs Cs Cs S S Cs Cs Cs Cs S S Cs Cs Cs Cs S S Cs Cs Cd Nd Cd Nd Cd Nd Cd Nd Cd Nd Cd Nd Cd Nd Cd Nd Cd Nd Cd Nd Cd Nd Cd Nd Cd Nd Cd Nd Cd Nd Cd Nd", "substrate_atoms": 30, "positions_from_the_learned_potential_A": [[1.35, 7.26, 6.52], [1.33, 1.04, 6.85], [1.34, 4.09, 8.17], [4.01, 9.22, 7.92], [4.02, 5.87, 9.06], [4.02, 1.85, 9.87], [1.34, 8.66, 10.41], [1.34, 4.43, 11.59], [1.34, 1.16, 12.32], [4.02, 6.37, 12.45], [4.02, 9.66, 13.25], [4.02, 3.38, 14.28], [1.34, 7.03, 14.72], [1.34, 0.76, 15.76], [1.34, 4.05, 16.55], [4.02, 9.26, 16.69], [4.02, 5.97, 17.48], [4.02, 1.82, 18.52], [1.34, 8.59, 18.96], [1.34, 4.45, 19.99], [1.34, 1.16, 20.79], [4.02, 6.37, 20.92], [4.02, 9.72, 21.78], [4.02, 3.35, 22.58], [1.35, 6.95, 23.0], [1.34, 0.7, 24.48], [1.33, 4.16, 24.7], [4.02, 9.81, 26.04], [4.02, 6.45, 25.92], [4.0, 2.81, 26.45], [4.07, 1.98, 43.88], [1.39, 1.98, 41.9], [4.07, 1.99, 39.8], [1.39, 1.99, 37.7], [4.07, 1.99, 35.7], [1.39, 1.92, 33.59], [4.07, 1.66, 31.34], [1.38, 2.13, 29.68], [4.07, 7.19, 43.88], [1.39, 7.19, 41.9], [4.07, 7.2, 39.8], [1.39, 7.2, 37.7], [4.07, 7.2, 35.7], [1.39, 7.26, 33.59], [4.07, 7.52, 31.39], [1.39, 7.01, 29.6], [1.39, 4.59, 43.88], [4.07, 4.58, 41.9], [1.39, 4.6, 39.8], [4.07, 4.59, 37.7], [1.39, 4.59, 35.7], [4.06, 4.57, 33.63], [1.39, 4.6, 31.75], [4.07, 4.64, 30.04], [1.39, 9.79, 43.88], [4.07, 9.79, 41.9], [1.39, 9.8, 39.8], [4.07, 9.8, 37.7], [1.39, 9.8, 35.7], [4.06, 9.81, 33.58], [1.38, 9.78, 31.27], [4.06, 9.74, 28.86]], "relaxed_positions_A": [[1.35, 7.26, 6.52], [1.33, 1.04, 6.85], [1.34, 4.09, 8.17], [4.01, 9.22, 7.92], [4.02, 5.87, 9.06], [4.02, 1.85, 9.87], [1.34, 8.66, 10.41], [1.34, 4.43, 11.59], [1.34, 1.16, 12.32], [4.02, 6.37, 12.45], [4.02, 9.66, 13.25], [4.02, 3.38, 14.28], [1.34, 7.03, 14.72], [1.34, 0.76, 15.76], [1.34, 4.05, 16.55], [4.02, 9.26, 16.69], [4.02, 5.97, 17.48], [4.02, 1.82, 18.52], [1.34, 8.59, 18.96], [1.34, 4.45, 19.99], [1.34, 1.16, 20.79], [4.02, 6.37, 20.92], [4.02, 9.74, 21.82], [4.02, 3.33, 22.57], [1.34, 6.97, 23.01], [1.35, 0.68, 24.62], [1.34, 4.16, 24.6], [4.03, 9.8, 26.19], [4.02, 6.43, 25.86], [4.03, 2.85, 26.45], [4.06, 1.97, 43.63], [1.39, 1.97, 41.64], [4.07, 1.98, 39.54], [1.38, 1.98, 37.44], [4.06, 1.98, 35.44], [1.38, 1.89, 33.48], [4.06, 1.73, 31.32], [1.38, 2.17, 29.73], [4.06, 7.18, 43.63], [1.39, 7.18, 41.64], [4.07, 7.19, 39.54], [1.38, 7.19, 37.44], [4.06, 7.19, 35.44], [1.38, 7.28, 33.5], [4.06, 7.43, 31.44], [1.38, 7.0, 29.66], [1.39, 4.58, 43.63], [4.06, 4.58, 41.64], [1.39, 4.59, 39.54], [4.06, 4.59, 37.44], [1.38, 4.59, 35.44], [4.06, 4.56, 33.56], [1.39, 4.6, 31.79], [4.06, 4.65, 30.02], [1.39, 9.78, 43.63], [4.06, 9.78, 41.64], [1.39, 9.79, 39.54], [4.06, 9.79, 37.44], [1.38, 9.79, 35.44], [4.06, 9.82, 33.46], [1.38, 9.79, 31.17], [4.05, 9.73, 28.95]], "largest_force_eV_per_A": 0.049}, "notes_on_the_results": {"warnings": ["The slab of Cs₂S carries a field, by which its levels are put 0.44 eV lower at the interface than in its middle. The values are less sure for that."]}, "run_times": ["structure search with the learned potential PET-MAD and D3 (62 atoms): 107 s on 16 vCPUs (AMD EPYC).", "r²SCAN+rVV10 potentials and edges of a bulk crystal in our DFT code (12 atoms): 11 s on 16 vCPUs (AMD EPYC).", "HSE06 band edges of a bulk crystal in our DFT code (12 atoms): 7 s on 16 vCPUs (AMD EPYC).", "r²SCAN+rVV10 relaxation of a slab in our DFT code, 3 runs (62 atoms): 1,500 to 5,117 s each on 16 vCPUs (Intel Xeon).", "r²SCAN+rVV10 single point of a slab in our DFT code, 3 runs (62 atoms): 1,328 to 3,229 s each on 16 vCPUs (Intel Xeon).", "r²SCAN+rVV10 relaxation of a slab in our DFT code, 4 runs (30 to 32 atoms): 45 to 92 s each on 16 vCPUs (Intel Xeon).", "r²SCAN+rVV10 single point of a slab in our DFT code, 4 runs (30 to 32 atoms): 24 to 93 s each on 16 vCPUs (AMD EPYC, Intel Xeon)."]}